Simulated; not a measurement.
{"material": "Cmcm CrB(111) on P-3m1 HfS₂(0001)", "family": "metals on semiconductors and insulators", "design": {"substrate": "HfS2", "film": "CrB", "fit": 1}, "method": "One abrupt interface between two stoichiometric slabs in vacuum, at 0 K, with the film strained to the substrate. Indices are on the axes of each space group's standard setting. Each crystal was relaxed beforehand in r²SCAN+rVV10 in VASP. The learned potential PET-MAD ranked its faces and endings, and with D3 chose the arrangement, and but for magnetic metals and some other magnets set the film's thinning and inner displacements and each slab's far face, which DFT holds as they are. r²SCAN+rVV10 in our DFT code (PAW, 480 eV, dipole correction) relaxed up to 6 Å on each side of the interface, and the same atoms of each slab alone, for up to three pairs of endings. The values are those of the pair with the highest work of separation less the cost of its two cuts, which is the potential's less what the bare slabs gain in DFT. Band edges are those of the unstrained bulk crystals in HSE06, plus any spin–orbit shift from r²SCAN in VASP, lined up by the atoms' potentials in each slab's middle, and followed to the interface along any field there.", "check_against_measurements": {"summary": "The barriers were compared with published measurements on 249 pairs, whatever face was measured and with a pair's two barriers related by its measured gap, and were 0.45 eV off for electrons and 0.53 for holes (root mean square), with the largest misses on wide gaps. Their differences between two substrates under one metal beat predicting none, though for electrons only narrowly without the gaps of over 5 eV, but those between two metals on one substrate didn't: they were 0.44 eV off against 0.38, though 70% of those measured at 0.2 eV or more had the right sign. The works were compared with those of 62 pairs, mostly from liquid drops on ceramics or glass and then raised by 28% (the median by which the solid metals' calculated surface energies exceed their liquids' measured surface tensions), and were 0.76 J/m² too high on average, most of all on nitrides, SiC and diamond, and their differences were worse than predicting none (1.04 against 0.54 J/m²). The dipole is unchecked. Where two metals' barriers were calculated to differ by 0.65 eV or more, the measured difference was typically a third of that, so a ranking of metals is the calculation's, and may not hold in real contacts. The 25 electron barriers that were calculated at 0.6 eV or less, with 1.5 eV or more for holes, were 0.5 eV too low on average. About a fifth of the library was added after this comparison: most of its magnets, ordered alloys and semimetals, every crystal of over 24 atoms, and those with Pr, Nd or a noble gas. Eleven electron barriers with those metals, seven of them Cr's, were then 0.77 eV off, or 0.43 without Cr on BN, which was 2.2 eV too low. Three more were stopped unfinished.", "properties": {"electron barrier": {"bar": "missed, with an error in a change of substrate of 0.63 eV, against a bar of 0.40 and 1.31 for predicting no change", "least_change_taken_as_resolved": "0.65 eV"}, "hole barrier": {"bar": "missed, with an error in a change of substrate of 0.80 eV, against a bar of 0.40 and 1.71 for predicting no change", "least_change_taken_as_resolved": "0.8 eV"}}, "failed": {"a barrier's change between two metals on one substrate": "an error of 0.44 eV, against a bar of 0.40 and 0.38 for predicting no change", "work of separation": "an error in a change of 1.04 J/m², against a bar of 0.45 and 0.54 for predicting no change"}}, "known_limit": "Against measurements of liquid metals on crystals with a gap, this method's works of separation did worse than predicting no change. They are those of ideal, clean faces, and can be many times the measured ones, above all on diamond, SiC and nitrides.", "warnings": ["Nothing tests how far the two crystals would react in time, or whether this interface could be grown. Other faces, endings or oxygen contents can give very different values."], "caution": "Some of these results are doubtful; see the notes after them.", "substrate": {"formula": "HfS2", "space_group": "P-3m1", "lattice_lengths_A": [3.63, 3.63, 5.885], "face": "(0001)", "cells_in_the_ending": 1, "outer_planes_before_relaxing": "S, Hf at 1.4 Å, S at 2.9 Å", "on_the_relaxed_bare_face": "each element's outermost atom lies at a depth of 0.0 Å for S and 1.4 Å for Hf", "hse06_gap_eV": 1.85, "r2scan_rvv10_gap_without_spin_orbit_coupling_eV": 1.33, "spin_orbit_coupling_included": true, "bare_ionisation_energy_eV": 6.81, "bare_electron_affinity_eV": 4.96}, "film": {"formula": "CrB", "space_group": "Cmcm", "lattice_lengths_A": [2.905, 7.79, 2.899], "face": "(111)", "cells_in_the_ending": 1, "outer_planes_before_relaxing": "CrB, CrB at 0.7 Å, CrB at 2.1 Å, CrB at 2.6 Å", "on_the_relaxed_bare_face": "each element's outermost atom lies at a depth of 0.0 Å for B and 0.4 Å for Cr", "note": "The lattice lengths are the unstrained crystal's, and the bare levels the strained film's.", "bare_work_function_eV": 5.11}, "fit": "5 cells of CrB(111) on 7 of HfS₂(0001), with [3-1-2] along [1-100], in 79.9 Å² and 204 atoms; the film is strained by +0.4% and −3.7% in the plane and +0.8% along its normal", "values": {"electron_barrier_eV": 0.24, "hole_barrier_eV": 1.6, "work_of_separation_J_per_m2": 0.63, "shortest_distance_across_A": 2.4, "interface_dipole_eV": -0.09}, "standard_errors": {"electron_barrier_eV": 0.2, "hole_barrier_eV": 0.2, "interface_dipole_eV": 0.2}, "definitions": {"electron_barrier_eV": "The substrate's conduction edge less the Fermi level.", "hole_barrier_eV": "The Fermi level less the substrate's valence edge.", "work_of_separation_J_per_m2": "The energy to part the interface into two relaxed slabs, with the film still strained.", "shortest_distance_across_A": "The shortest distance between an atom of the substrate and one of the film.", "interface_dipole_eV": "How far joining raises the film's levels against the substrate's, from where a common vacuum level puts them.", "standard_errors": "Rough allowances for tied endings, a field in a slab, charge in r²SCAN's bands or a semimetal's gap on the k-mesh. They aren't statistical, and leave out the method's own error."}, "search": ["the learned potential PET-MAD, with D3's dispersion, relaxed 32 placings, and has a work of separation of 0.94 J/m² for this one", "HfS₂ ends, before relaxing and in one cell of its face, in S, Hf at 1.4 Å, S at 2.9 Å", "CrB ends, before relaxing and in one cell of its face, in CrB, CrB at 0.7 Å, CrB at 2.1 Å, CrB at 2.6 Å"], "other_endings": [], "bonding": "shortest distance across 2.40 Å (Cr–S, the film's atom first); contacts within 1.17 times their covalent radii and 0.7 Å of both atoms' shortest: Cr–S 8.8 per nm² at 2.40–2.84 Å", "structure": {"cell_A": [[0.0, 6.287, 0.0], [-12.704, -3.144, 0.0], [0.0, 0.0, 48.0]], "symbols": "S Hf S S Hf S S Hf S S Hf S S Hf S S Hf S S Hf S S Hf S S Hf S S Hf S S Hf S S Hf S S Hf S S Hf S S Hf S S Hf S S Hf S S Hf S S Hf S S Hf S S Hf S S Hf S S Hf S S Hf S S Hf S S Hf S S Hf S S Hf S B Cr Cr B B Cr Cr B B Cr Cr B B Cr Cr B B Cr Cr B B Cr Cr B B Cr Cr B B Cr Cr B B Cr Cr B B Cr Cr B B Cr Cr B B Cr Cr B B Cr Cr B B Cr Cr B B Cr Cr B B Cr Cr B B Cr Cr B B Cr Cr B B Cr Cr B B Cr Cr B B Cr Cr B B Cr Cr B B Cr Cr B B Cr Cr B B Cr Cr B B Cr Cr B B Cr Cr B B Cr Cr B B Cr Cr B B Cr Cr B", "substrate_atoms": 84, "positions_from_the_learned_potential_A": [[-9.08, 1.04, 7.42], [-10.89, -0.01, 8.86], [-10.89, 2.09, 10.29], [-9.07, 1.05, 13.3], [-10.89, -0.0, 14.74], [-10.89, 2.1, 16.17], [-9.07, 1.05, 19.19], [-10.89, -0.0, 20.62], [-10.89, 2.1, 22.06], [-9.08, 1.04, 25.0], [-10.88, -0.02, 26.43], [-10.93, 2.07, 27.93], [-5.45, 1.04, 7.42], [-7.27, -0.01, 8.86], [-7.26, 2.09, 10.29], [-5.44, 1.05, 13.3], [-7.26, -0.0, 14.74], [-7.26, 2.1, 16.17], [-5.44, 1.05, 19.19], [-7.26, -0.0, 20.62], [-7.26, 2.1, 22.06], [-5.47, 1.06, 24.99], [-7.29, -0.02, 26.4], [-7.24, 2.06, 27.99], [-7.26, 4.18, 7.42], [-9.08, 3.13, 8.86], [-9.08, -1.06, 10.29], [-7.26, 4.19, 13.3], [-9.07, 3.14, 14.74], [-9.07, -1.05, 16.17], [-7.26, 4.19, 19.19], [-9.07, 3.14, 20.62], [-9.07, -1.05, 22.06], [-7.31, 4.17, 24.98], [-9.07, 3.1, 26.47], [-9.05, -1.09, 27.94], [-1.82, 1.04, 7.42], [-3.64, -0.01, 8.86], [-3.63, 2.09, 10.29], [-1.81, 1.05, 13.3], [-3.63, -0.0, 14.74], [-3.63, 2.1, 16.17], [-1.81, 1.05, 19.19], [-3.63, -0.0, 20.62], [-3.63, 2.1, 22.06], [-1.8, 1.1, 24.99], [-3.63, 0.05, 26.39], [-3.64, 2.18, 27.84], [-3.63, 4.18, 7.42], [-5.45, 3.13, 8.86], [-5.45, -1.06, 10.29], [-3.63, 4.19, 13.3], [-5.44, 3.14, 14.74], [-5.44, -1.05, 16.17], [-3.63, 4.19, 19.19], [-5.44, 3.14, 20.62], [-5.44, -1.05, 22.06], [-3.63, 4.24, 25.01], [-5.49, 3.17, 26.36], [-5.48, -1.03, 27.87], [-10.89, -2.1, 7.42], [-0.01, 6.27, 8.86], [-0.0, 2.09, 10.29], [-10.89, -2.1, 13.3], [0.0, 0.0, 14.74], [-0.0, 2.1, 16.17], [-10.89, -2.1, 19.19], [0.0, 0.0, 20.62], [-0.0, 2.1, 22.06], [-10.82, -2.1, 24.99], [-12.65, -3.12, 26.34], [-12.67, -1.03, 27.91], [-0.0, 4.18, 7.42], [-1.82, 3.13, 8.86], [-1.82, 5.23, 10.29], [-0.0, 4.19, 13.3], [-1.81, 3.14, 14.74], [-1.81, 5.24, 16.17], [-0.0, 4.19, 19.19], [-1.81, 3.14, 20.62], [-1.81, 5.24, 22.06], [-12.66, 1.06, 24.96], [-1.76, 3.21, 26.37], [-1.76, 5.33, 27.88], [-12.28, -2.65, 40.58], [-10.6, -1.44, 40.27], [-0.47, 2.41, 39.96], [-11.39, 0.46, 40.08], [-11.48, -0.7, 38.6], [-12.27, -2.66, 38.4], [-12.29, 1.17, 38.05], [-0.38, 2.37, 37.87], [-0.45, 1.15, 36.61], [-11.4, -0.78, 36.45], [-1.26, 3.04, 36.04], [-12.22, 1.1, 35.88], [-12.29, -0.12, 34.62], [-0.39, 1.09, 34.46], [-10.56, -1.38, 34.04], [-1.19, 2.98, 33.9], [-1.26, 1.76, 32.64], [-12.21, -0.17, 32.45], [-12.24, -2.65, 32.11], [-10.49, -1.45, 31.87], [-0.42, 3.68, 30.51], [-1.17, 1.71, 30.55], [-11.43, -0.75, 30.16], [-12.24, -2.7, 30.01], [-9.74, 0.49, 40.58], [-8.06, 1.7, 40.27], [-10.63, 2.41, 39.96], [-8.85, 3.6, 40.08], [-8.94, 2.45, 38.6], [-9.73, 0.48, 38.4], [-9.75, -1.98, 38.05], [-10.54, 2.37, 37.87], [-10.61, 1.15, 36.61], [-8.86, 2.36, 36.45], [-11.42, 3.04, 36.04], [-9.68, -2.04, 35.88], [-9.75, 3.03, 34.62], [-10.55, 1.09, 34.46], [-8.02, 1.77, 34.04], [-11.35, 2.97, 33.89], [-11.41, 1.76, 32.61], [-9.68, 2.97, 32.44], [-9.7, 0.5, 32.09], [-7.96, 1.7, 31.88], [-10.59, 3.66, 30.5], [-11.32, 1.71, 30.44], [-8.79, 2.38, 30.13], [-9.66, 0.46, 30.01], [-7.2, 3.63, 40.58], [-5.52, 4.84, 40.27], [-8.09, -0.73, 39.96], [-6.31, 0.46, 40.08], [-6.39, -0.7, 38.6], [-7.18, 3.62, 38.4], [-7.21, 1.17, 38.05], [-8.0, -0.78, 37.87], [-8.07, -1.99, 36.61], [-6.32, -0.78, 36.45], [-8.88, -0.11, 36.04], [-7.14, 1.1, 35.88], [-7.21, -0.12, 34.62], [-8.01, 4.24, 34.46], [-5.49, 4.91, 34.06], [-8.82, -0.17, 33.89], [-8.88, -1.39, 32.61], [-7.15, -0.18, 32.47], [-7.16, 3.66, 32.1], [-5.42, 4.85, 31.92], [-8.02, 0.48, 30.53], [-8.81, -1.44, 30.43], [-6.21, -0.75, 30.17], [-7.11, 3.67, 30.01], [-4.66, 0.49, 40.58], [-2.98, 1.7, 40.27], [-5.55, 2.41, 39.96], [-3.77, 3.6, 40.08], [-3.85, 2.45, 38.6], [-4.64, 0.48, 38.4], [-4.67, 4.31, 38.05], [-5.46, 2.37, 37.87], [-5.53, 1.15, 36.61], [-3.78, 2.36, 36.45], [-6.34, 3.04, 36.04], [-4.6, 4.25, 35.88], [-4.67, 3.03, 34.62], [-5.47, 1.09, 34.46], [-2.94, 1.77, 34.06], [-6.28, 2.97, 33.9], [-6.35, 1.76, 32.62], [-4.61, 2.97, 32.48], [-4.63, 0.52, 32.12], [-2.87, 1.7, 31.92], [-5.48, 3.64, 30.52], [-6.27, 1.71, 30.5], [-3.71, 2.42, 30.2], [-4.58, 0.5, 30.02], [-2.12, 3.63, 40.58], [-0.44, 4.84, 40.27], [-3.01, -0.73, 39.96], [-1.22, 0.46, 40.08], [-1.31, 5.59, 38.6], [-2.1, 3.62, 38.4], [-2.13, 1.17, 38.05], [-2.92, 5.51, 37.87], [-2.99, 4.3, 36.61], [-1.24, 5.51, 36.45], [-3.8, -0.11, 36.04], [-2.06, 1.1, 35.88], [-2.13, -0.12, 34.62], [-2.93, 4.24, 34.46], [-0.39, 4.91, 34.05], [-3.74, -0.16, 33.91], [-3.81, 4.91, 32.65], [-2.06, -0.17, 32.48], [-2.08, 3.66, 32.12], [-0.32, 4.84, 31.89], [-2.95, 0.51, 30.53], [-3.71, 4.84, 30.59], [-1.25, 5.56, 30.2], [-2.05, 3.61, 30.01]], "relaxed_positions_A": [[-9.08, 1.04, 7.42], [-10.89, -0.01, 8.86], [-10.89, 2.09, 10.29], [-9.07, 1.05, 13.3], [-10.89, 0.0, 14.74], [-10.89, 2.1, 16.17], [-9.07, 1.05, 19.19], [-10.89, 0.0, 20.62], [-10.89, 2.1, 22.06], [-9.1, 1.06, 24.96], [-10.9, 0.01, 26.38], [-10.94, 2.09, 27.85], [-5.45, 1.04, 7.42], [-7.27, -0.01, 8.86], [-7.26, 2.09, 10.29], [-5.44, 1.05, 13.3], [-7.26, 0.0, 14.74], [-7.26, 2.1, 16.17], [-5.44, 1.05, 19.19], [-7.26, 0.0, 20.62], [-7.26, 2.1, 22.06], [-5.46, 1.09, 24.97], [-7.3, 0.0, 26.34], [-7.28, 2.09, 27.88], [-7.26, 4.18, 7.42], [-9.08, 3.13, 8.86], [-9.08, -1.06, 10.29], [-7.26, 4.19, 13.3], [-9.07, 3.14, 14.74], [-9.07, -1.05, 16.17], [-7.26, 4.19, 19.19], [-9.07, 3.14, 20.62], [-9.07, -1.05, 22.06], [-7.3, 4.2, 24.93], [-9.09, 3.13, 26.42], [-9.05, -1.07, 27.87], [-1.82, 1.04, 7.42], [-3.64, -0.01, 8.86], [-3.63, 2.09, 10.29], [-1.81, 1.05, 13.3], [-3.63, 0.0, 14.74], [-3.63, 2.1, 16.17], [-1.81, 1.05, 19.19], [-3.63, 0.0, 20.62], [-3.63, 2.1, 22.06], [-1.83, 1.12, 24.99], [-3.65, 0.08, 26.4], [-3.67, 2.18, 27.86], [-3.63, 4.18, 7.42], [-5.45, 3.13, 8.86], [-5.45, -1.06, 10.29], [-3.63, 4.19, 13.3], [-5.44, 3.14, 14.74], [-5.44, -1.05, 16.17], [-3.63, 4.19, 19.19], [-5.44, 3.14, 20.62], [-5.44, -1.05, 22.06], [-3.64, 4.25, 25.02], [-5.51, 3.19, 26.36], [-5.52, -1.01, 27.86], [-10.89, -2.1, 7.42], [-0.01, 6.27, 8.86], [-0.0, 2.09, 10.29], [-10.89, -2.1, 13.3], [0.0, 0.0, 14.74], [0.0, 2.1, 16.17], [-10.89, -2.1, 19.19], [0.0, 0.0, 20.62], [0.0, 2.1, 22.06], [-10.86, -2.08, 24.95], [-12.68, -3.1, 26.33], [-12.66, -1.02, 27.88], [-0.0, 4.18, 7.42], [-1.82, 3.13, 8.86], [-1.82, 5.23, 10.29], [0.0, 4.19, 13.3], [-1.81, 3.14, 14.74], [-1.81, 5.24, 16.17], [0.0, 4.19, 19.19], [-1.81, 3.14, 20.62], [-1.81, 5.24, 22.06], [-12.71, 1.08, 24.94], [-1.79, 3.22, 26.41], [-1.78, 5.33, 27.88], [-12.27, -2.66, 40.66], [-10.59, -1.45, 40.34], [-0.46, 2.4, 40.04], [-11.37, 0.44, 40.16], [-11.46, -0.71, 38.67], [-12.25, -2.67, 38.48], [-12.28, 1.16, 38.13], [-0.36, 2.36, 37.95], [-0.43, 1.14, 36.68], [-11.39, -0.79, 36.53], [-1.24, 3.03, 36.12], [-12.21, 1.09, 35.96], [-12.28, -0.13, 34.7], [-0.37, 1.08, 34.54], [-10.55, -1.4, 34.08], [-1.18, 2.96, 33.97], [-1.25, 1.74, 32.71], [-12.21, -0.19, 32.5], [-12.23, -2.66, 32.16], [-10.47, -1.47, 31.92], [-0.42, 3.67, 30.53], [-1.18, 1.72, 30.62], [-11.43, -0.75, 30.26], [-12.24, -2.7, 30.04], [-9.73, 0.48, 40.66], [-8.05, 1.69, 40.34], [-10.62, 2.4, 40.04], [-8.83, 3.59, 40.16], [-8.92, 2.44, 38.67], [-9.71, 0.47, 38.48], [-9.74, -1.99, 38.13], [-10.53, 2.36, 37.95], [-10.59, 1.14, 36.68], [-8.85, 2.35, 36.53], [-11.41, 3.03, 36.12], [-9.67, -2.05, 35.96], [-9.73, 3.02, 34.7], [-10.53, 1.08, 34.54], [-8.01, 1.75, 34.09], [-11.34, 2.96, 33.95], [-11.41, 1.74, 32.68], [-9.68, 2.95, 32.48], [-9.69, 0.48, 32.15], [-7.94, 1.67, 31.95], [-10.59, 3.66, 30.51], [-11.33, 1.73, 30.5], [-8.79, 2.39, 30.26], [-9.68, 0.46, 30.05], [-7.19, 3.62, 40.66], [-5.51, 4.83, 40.34], [-8.08, -0.74, 40.04], [-6.29, 0.44, 40.16], [-6.38, -0.71, 38.67], [-7.17, 3.61, 38.48], [-7.2, 1.16, 38.13], [-7.99, -0.79, 37.95], [-8.05, -2.0, 36.68], [-6.31, -0.79, 36.53], [-8.87, -0.12, 36.12], [-7.13, 1.09, 35.96], [-7.19, -0.13, 34.7], [-7.99, 4.23, 34.54], [-5.47, 4.9, 34.11], [-8.81, -0.19, 33.96], [-8.87, -1.4, 32.68], [-7.14, -0.2, 32.51], [-7.14, 3.65, 32.16], [-5.4, 4.82, 31.97], [-8.02, 0.49, 30.54], [-8.81, -1.43, 30.47], [-6.22, -0.75, 30.23], [-7.11, 3.63, 30.06], [-4.64, 0.48, 40.66], [-2.97, 1.69, 40.34], [-5.54, 2.4, 40.04], [-3.75, 3.59, 40.16], [-3.84, 2.44, 38.67], [-4.63, 0.47, 38.48], [-4.66, 4.3, 38.13], [-5.45, 2.36, 37.95], [-5.51, 1.14, 36.68], [-3.77, 2.35, 36.53], [-6.33, 3.03, 36.12], [-4.58, 4.24, 35.96], [-4.65, 3.02, 34.7], [-5.45, 1.08, 34.54], [-2.93, 1.75, 34.11], [-6.27, 2.96, 33.97], [-6.34, 1.74, 32.7], [-4.6, 2.95, 32.53], [-4.61, 0.51, 32.17], [-2.86, 1.68, 31.97], [-5.46, 3.63, 30.53], [-6.26, 1.7, 30.59], [-3.72, 2.4, 30.24], [-4.58, 0.47, 30.06], [-2.1, 3.62, 40.66], [-0.42, 4.83, 40.34], [-3.0, -0.74, 40.04], [-1.21, 0.44, 40.16], [-1.3, 5.58, 38.67], [-2.09, 3.61, 38.48], [-2.12, 1.16, 38.13], [-2.9, 5.5, 37.95], [-2.97, 4.29, 36.68], [-1.23, 5.5, 36.53], [-3.79, -0.12, 36.12], [-2.04, 1.09, 35.96], [-2.11, -0.13, 34.7], [-2.91, 4.23, 34.54], [-0.38, 4.89, 34.09], [-3.73, -0.18, 33.97], [-3.8, 4.89, 32.72], [-2.05, -0.19, 32.53], [-2.07, 3.65, 32.17], [-0.31, 4.82, 31.94], [-2.94, 0.5, 30.54], [-3.71, 4.85, 30.65], [-1.24, 5.54, 30.26], [-2.06, 3.6, 30.04]], "largest_force_eV_per_A": 0.062}, "notes_on_the_results": {"warnings": ["The Fermi level has reached r²SCAN's own conduction band, whose carriers hold it back, so the barriers are less sure. The edges are read just behind the relaxed atoms."]}, "run_times": ["structure search with the learned potential PET-MAD and D3 (204 atoms): 244 s on 16 vCPUs (AMD EPYC).", "r²SCAN+rVV10 potentials and edges of a bulk crystal in our DFT code (3 atoms): 5 s on 16 vCPUs (AMD EPYC).", "HSE06 band edges of a bulk crystal in our DFT code (3 atoms): 8 s on 16 vCPUs (AMD EPYC).", "r²SCAN+rVV10 relaxation of a slab in our DFT code, 3 runs (84 to 204 atoms): 51 to 1,981 s each on 16 vCPUs (AMD EPYC, Intel Xeon).", "r²SCAN+rVV10 single point of a slab in our DFT code (204 atoms): 721 s on 60 vCPUs (Intel Xeon).", "r²SCAN+rVV10 single point of a slab in our DFT code, 2 runs (84 to 120 atoms): 159 to 196 s each on 16 vCPUs (AMD EPYC, Intel Xeon)."]}